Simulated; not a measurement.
{"formula": "RaAg2SiS4", "space_group": "I222", "property": "effective masses", "method": {"name": "r²SCAN without spin–orbit coupling or phonons, as the bare bands' conductivity masses, averaged over each edge's carriers at 300 K", "program": "The DFT code and BoltzTraP2 26.3.1", "known_error": "In our tests against HSE06 with spin–orbit coupling, r²SCAN's mean masses were 8% off for the electrons of 12 semiconductors and 13% off for the holes of nine, which were mostly too light."}, "notes": ["A carrier's mass is the harmonic mean over directions.", "The distance to the next band is the least at one k-point, among the states within 0.1 eV of the edge.", "Coordinates of k are in the reciprocal axes of the conventional cell.", "The remaining notes are on the crystal's structure and ground state.", "Nearly all the compounds of Ra from which the hull is built are copies of like elements' compounds, so a missing competing phase is likelier than usual.", "r²SCAN puts Cu's and Ag's filled d levels too high, so such a compound's gap is typically 0.6 to 1.1 eV too narrow, and can close."], "caution": "The crystal's structure or ground state is in some doubt; see the notes after the results.", "structure": {"cell": {"a": 6.641, "b": 7.085, "c": 8.211}, "sites": [["Ag", "4i", 0, 0, 0.3075], ["Ra", "2b", 0.5, 0, 0], ["Si", "2d", 0, 0.5, 0], ["S", "8k", 0.1831, 0.3221, 0.149]], "relaxed_in": "r²SCAN", "starting_structure": "a guess, made by putting other elements into another crystal's structure, with its cell estimated from like compounds, by learned potentials and a fit to DFT's volumes"}, "values": {"electron_mass_mₑ": 0.29, "electron_masses_by_direction_mₑ": {"along a": 0.23, "along b": 0.29, "along c": 0.41}, "electron_density_of_states_mass_mₑ": 0.29, "effective_density_of_conduction_states_at_300_K_per_cm3": 4e+18, "conduction_bottom_at": "Γ", "distance_to_the_next_conduction_band_eV": 1.56, "hole_mass_mₑ": 0.5, "hole_masses_by_direction_mₑ": {"along a": 0.46, "along b": 0.47, "along c": 0.61}, "hole_density_of_states_mass_mₑ": 0.49, "effective_density_of_valence_states_at_300_K_per_cm3": 8.7e+18, "valence_top_at": "zone-boundary point k = (0, 0, 1)", "distance_to_the_next_valence_band_eV": 1.29}, "ground_state": {"method": "r²SCAN", "program": "dft", "energy_above_hull_meV_per_atom": 0, "magnetic_order": "none"}, "notes_on_the_results": {"notes": ["The remaining notes are on the crystal's structure and ground state.", "The crystal's relaxation moved far from the starting structure."]}, "run_times": {"this_property": ["r²SCAN single point with band energies, 3 runs (8 atoms, 4×4×4 k-mesh): from 14 s (bands at 58 k-points) to 19 s (bands at 92 k-points) on 4 vCPUs (AMD EPYC), summing to 51 s.", "r²SCAN single point with band energies, 3 runs (8 atoms, 4×4×4 k-mesh): from 18 s (bands at 154 k-points) to 31 s (bands at 320 k-points) on 16 vCPUs (Intel Xeon), summing to 79 s.", "BoltzTraP2, band interpolation and Boltzmann transport (8 atoms, 2 bands, 392 irreducible k-points): 15 s on 4 vCPUs (AMD EPYC).", "Together these used 25 vCPU-minutes."]}}